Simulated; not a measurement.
{"property": "local vibrational modes of a defect", "host": "wurtzite AlN", "formula": "AlN", "defect": "a vacancy of N paired with an interstitial H", "symbol": "v_N–H_i", "charge": "-1", "space_group_of_the_host": "P6_3mc", "series": ["Local modes of an interstitial H paired with another defect, in wurtzite AlN", "Local modes of v_N–H_i in wurtzite AlN, by charge", "Local modes of v_N–H_i(-1) across hosts"], "method": "Every value is calculated by DFT, and not measured, in the plane-wave PAW program VASP 6.6.1, and is in the meta-GGA r²SCAN unless it's under another method's name. The cell has 72 sites, on the lattice of r²SCAN in our DFT code, with one mean-value k-point, a cutoff of 500 eV and the PAW files Al, H_GW and N_GW_new. Its charge has a uniform background, and its forces no correction for that. Each run began with a rough one in PBEsol, from neutral atoms, whose mismatch in charge can set off a BRMIX warning there. The form and spin that it starts from were the lowest at this charge in HSE06, in a search of many sites, shapes and spins in our DFT code, on an earlier build, in which this charge is stable for some Fermi levels. That leaves out states whose carrier spreads into the host's bands. Such a search misses a lower form in about 4% of cases. r²SCAN relaxed that start, and moved the light atom (H#1) by ±0.02 Å along three axes. The other force constants began as the perfect supercell's in r²SCAN, with guessed springs for new bonds. Those that a local mode needs were then calculated, by further moves along it, until at least 95% of it lay along calculated moves. That analysis is by our own code. To compare methods, the screened hybrid HSE06 and the GGAs PBEsol and RPBE were each set to relax the defect in that cell, and to move it there along the highest of those modes, up to three (only the highest of a degenerate set), allowing for a small change in their shape. All keep that one lattice. Each method's own would change its values. There is no dispersion term, spin–orbit coupling, temperature or zero-point expansion of the lattice.", "lab_check": "For modes of H, r²SCAN passed a check against 43 measured lines, mostly stretches, in Si, Ge, III–V and II–VI compounds and oxides. Taking the anharmonic fundamental where one is given, it was 3.3% off on average and 12% at worst, and its changes between defects in one host were 15% off, with the right sign in all 61 that were over 3%. Ten of those stretches have only a harmonic value, which was 5% too high on average. With the same anharmonic shifts, HSE06 was about 4% off (mostly too high), PBEsol 6% (mostly too low) and RPBE 3%. Over both H and heavier atoms, 45 isotope shifts were 4.6% off. Most of the measured lines were read in abstracts, reviews and tables, and no mode in a gap of the host's bands was among them.", "known_error": "In 95 defects in oxides, nitrides and other crystals with wide gaps, a cell of about twice this size changed local modes by 0.5% on average and 2.6% at most, but for one that relaxed otherwise. A 2×2×2 k-mesh changed those of about 120 defects by 0.2% on average and 3% at most. Harder PAW files at 950 eV changed 115 defects' modes by 0.5% on average and 7% at most. Moving every atom changed three defects' by at most 0.2%. A mode near a band's edge can count as local in one cell and not in another, and one can be missed if it's weakly localised, above all in a gap, or if it lies mostly on a displaced neighbour. Under 1,000 cm⁻¹ HSE06's values, which come from its forces, are now and then rough. ", "definitions": "A local mode here lies outside the perfect crystal's phonon bands (over 1% above their top, or in a gap and 2.5% clear of them), and has at least 30% of its kinetic energy on the light atoms and their neighbours. The defect's other atoms may have modes of their own, which are given apart, and only where they were calculated and lie over 2% above the bands. The point group is that of the atoms within about 3 Å of the defect, to 0.05 Å. Modes that it makes degenerate are given as one, at their mean, since the cell's shape and its k-points can split them, and can lower the point group too. Wavenumbers are harmonic unless they're called anharmonic, and are for each element's commonest isotope. Whether a mode shows in infrared absorption or Raman scattering isn't calculated. A light atom's force constants and own wavenumbers are with every other atom held, along its three principal axes, and aren't lines of a spectrum. Its quartiles are those of the wavenumbers among which its kinetic energy along that axis is shared once all atoms move. Inside the host's bands these are rough, since they rest mostly on the perfect crystal's force constants, and are no sharp lines. A small v is a vacancy.", "structure_in_r²SCAN": {"shape": "One H lies between the sites, with 2 Al at 1.63 Å. A 4-fold site of N is empty, 1.87 Å from the H.", "point_group": "C1, but within 0.15 Å of Cs", "atoms_Å": {"H#1": "0.000 0.000 0.000", "Al#2": "1.249 -0.930 -0.480", "Al#3": "-0.138 1.579 -0.397", "Al#4": "-1.676 -0.964 -0.444"}, "largest_force_left_eV/Å": 0.005}, "electrons_in_r²SCAN": {"net_spin_μB": 1, "least_gap_within_one_spin_at_the_k_point_eV": 1.25, "energies_of_other_net_spins_above_it_unrelaxed_eV": {"3 μB": 2.64}}, "top_of_the_host's_phonon_bands_in_r²SCAN": "898 cm⁻¹, from the force constants of a perfect cell of 160 sites. Those lack the long-range field of the longest longitudinal optical waves, which may lie higher, or in a gap. Without that field a gap among the optical bands can also close, and a mode in it then isn't listed.", "local_modes": [{"r²SCAN_wavenumber_cm⁻¹": 2153, "degeneracy": 1, "lies": "140% above the host's phonon bands", "shares_of_its_kinetic_energy": {"H#1": 0.98}, "moves_for_a_longest_of_1": {"H#1": "-0.50 0.86 0.02"}, "changes_of_bonds_with_those_moves": {"H#1–Al#2": 0.9, "H#1–Al#3": -0.89}, "direction_of_H#1's_move": "89° from the c axis", "isotopes_in_r²SCAN": [{"change": "D in place of H at H#1", "wavenumber_cm⁻¹": 1536, "shift_cm⁻¹": -617.7, "ratio_of_H's_to_D's": 1.402}], "by_method_cm⁻¹": {"r²SCAN": 2153, "HSE06": 2125, "PBEsol": 2055, "RPBE": 2095}, "methods'_range_as_%_of_their_mean": 4.7}, {"r²SCAN_wavenumber_cm⁻¹": 1301, "degeneracy": 1, "lies": "45% above the host's phonon bands", "shares_of_its_kinetic_energy": {"H#1": 0.92}, "moves_for_a_longest_of_1": {"H#1": "0.84 0.50 -0.21"}, "changes_of_bonds_with_those_moves": {"H#1–Al#2": -0.45, "H#1–Al#3": -0.48, "H#1–Al#4": 0.9}, "direction_of_H#1's_move": "78° from the c axis", "isotopes_in_r²SCAN": [{"change": "D in place of H at H#1", "wavenumber_cm⁻¹": 970, "shift_cm⁻¹": -331.4, "ratio_of_H's_to_D's": 1.342}], "by_method_cm⁻¹": {"r²SCAN": 1301, "HSE06": 1289, "PBEsol": 1284, "RPBE": 1289}, "methods'_range_as_%_of_their_mean": 1.3}, {"r²SCAN_wavenumber_cm⁻¹": 1145, "degeneracy": 1, "lies": "27% above the host's phonon bands", "shares_of_its_kinetic_energy": {"H#1": 0.91}, "moves_for_a_longest_of_1": {"H#1": "0.19 0.10 0.98"}, "changes_of_bonds_with_those_moves": {"H#1–Al#2": 0.21, "H#1–Al#3": 0.17, "H#1–Al#4": 0.43}, "direction_of_H#1's_move": "12° from the c axis", "isotopes_in_r²SCAN": [{"change": "D in place of H at H#1", "no_value": "It then mixes with other modes, or no longer counts as local."}], "by_method_cm⁻¹": {"r²SCAN": 1145, "HSE06": 1138, "PBEsol": 1118, "RPBE": 1127}, "methods'_range_as_%_of_their_mean": 2.4}], "light_atoms_in_r²SCAN": [{"atom": "H#1", "neighbours_Å": {"Al#2": 1.63, "Al#3": 1.634, "Al#4": 1.984}, "principal_axes": [{"axis": "-0.50 0.86 0.02", "force_constant_eV/Å²": 16.9, "own_wavenumber_cm⁻¹": 2137, "quartiles_cm⁻¹": [2150, 2150, 2150]}, {"axis": "0.85 0.50 -0.19", "force_constant_eV/Å²": 5.87, "own_wavenumber_cm⁻¹": 1258, "quartiles_cm⁻¹": [1300, 1300, 1300]}, {"axis": "0.17 0.08 0.98", "force_constant_eV/Å²": 4.57, "own_wavenumber_cm⁻¹": 1110, "quartiles_cm⁻¹": [1150, 1150, 1150]}], "harmonic_zero_point_energy_saved_by_D_meV": 81}], "bonds_by_method_Å": {"mean from H#1 to Al#2 and Al#3": {"r²SCAN": 1.632, "HSE06": 1.638, "PBEsol": 1.65, "RPBE": 1.641}}, "host_crystal": {"primitive_cell_Å": ["3.1071 0.0000 0.0000", "-1.5536 2.6908 0.0000", "0.0000 0.0000 4.9789"], "supercell_matrices": {"72 sites": [[-3, -1, -1], [3, 1, -1], [0, -3, 1]]}}, "run_times": ["r²SCAN relaxation, force constants and local modes, in VASP, in the small cell (72 atoms): 1,544 s on 16 vCPUs (AMD EPYC).", "HSE06 relaxation and displacements, in VASP, in the small cell (72 atoms): 1,157 s on 32 vCPUs (AMD EPYC).", "PBEsol relaxation and displacements, in VASP, in the small cell (72 atoms): 728 s on 16 vCPUs (AMD EPYC).", "RPBE relaxation and displacements, in VASP, in the small cell (72 atoms): 619 s on 16 vCPUs (AMD EPYC).", "r²SCAN single point at another spin, in VASP, in the small cell (72 atoms): 64 s on 16 vCPUs (AMD EPYC)."]}